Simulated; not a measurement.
{"series": "Thermal ALD from Ni(tmeda)Cl2 and AlI3 and then H2", "what_changes": "the film or its face", "about": "These values are gathered from the members' own records, and the series may have further members that aren't given here. A pair of members is compared in the methods that have both. The methods disagree on it if two put it in opposite orders, each by more than any stated margin, and it's otherwise too close to tell if one is within that margin. Signs are counted likewise. A percentage is null where the mean size is within the margin. Agreement between methods doesn't show that they're right.", "quantities": [{"quantity": "the lowest temperature at which one dose of the precursor by itself leaves a C atom a nm² in broken ligands, in K", "methods_and_checks": ["Our own mean-field simulations of thermal ALD on one face of the film, every 25 °C from 50 to 650 °C, with rate constants from plane-wave DFT: rev-vdW-DF2's structures and vibrations, and each functional's single points. Doses are 10 Pa of the precursor for 2 s and 100 Pa of each co-reactant for 10 s. optB88-vdW is close kin to rev-vdW-DF2, and RPBE has no dispersion, which can give a molecule a false barrier to landing. The model has only the film's own surface and buries free carbon only where a quantity says so, so it can miss the decomposition that ends a real window. It assumes that by-products never return, so that an uphill cycle can run, that a dose of Si or B limits itself, and that just one layer of a compound film can react in a cycle, and mixes freely. It also assumes that H and a co-reactant's own species don't crowd the precursor's, though in DFT's layers they do. Many windows rest on that, so a note gives rev-vdW-DF2's value with shared crowding where it differs. Each cycle has its own list of steps, whose choice can change a carbon-bearing precursor's growth hundreds of times, and decide whether there is any. A full layer can jam, since a step's products need their whole size in it, which can give a false lack of growth. Growth can be very sensitive to those sizes: making one residue 7% smaller cut one cycle's a hundredfold, and giving fragments that differ only in H their own sizes, in place of one, moved some onsets by over 200 K, in several functionals alike. Growth counts as the film's where it's near its composition, the precursor doesn't go on depositing with its residues, and no one foreign solid stays favoured, with over one atom a nm² of its foreign elements on the face, through all the doses (in unlimited growth, the precursor's) of the last cycle, or of most of the last ones where they swing. One usually is after some dose, so a real film may be impure. Growth doesn't count as self-limited where a longer dose of the precursor, or of a co-reactant with Al or Zn, was found to raise the deposit steeply, to several layers. All four functionals put every checked deposition from a halide, a carbonyl or RuO4 too far uphill, by about half of its enthalpy's mean size, so a lack of growth, or etching, may be false even where they agree. This model missed our pass mark against published processes (70% of each outcome right, and temperatures within 50 K, better than guessing their median and 75% in order). So did an earlier version, whose cases guided its changes. It ran at its own doses, on flat faces, and is fitted to no case, but wasn't built blind to any. Growth counted, self-limited or not, at any temperature that the paper tried, unless one foreign solid stayed favoured. The figures are rev-vdW-DF2's. Its new cases are too few for a pass. Of 6 processes that grew the metal, it grew it in 3, but all of those are just old cases with one more dose. In 6 that grew an oxide or a nitride, it grew no metal, but nothing else either. For 7 precursors, its temperatures of decomposition were a mean 219 K from the published ones (42% of the absolute temperature; +162 K with its sign), or 120 K (23%; +40 K) if their carbon can become graphite, against 85 K for guessing their median. Many of the published ones are only upper bounds, and one is disputed. On the old cases, which are no test of the changes, it grew the metal in 19 of the 24 that did (RPBE in 4, and rev-vdW-DF2 in 2 if every adsorbate crowds every other), and wrongly in 3 of the 11 that didn't. It was off by 78 K (16%; +58 K) in 18 lowest reported temperatures of growth, against 47 K for guessing, and by 267 K (50%; +255 K) in 8 of decomposition, or 126 K (24%; +37 K) with graphite, against 86 K. Temperatures outside 50 to 650 °C count as those ends, and without graphite 9 of the 15 precursors didn't decompose below 650 °C. Most of the processes that grew the metal burn the ligands of Ru, Rh or Ir, and none confirms the model's growth from a chloride, or of a silicide or an aluminide. The model also missed our pass mark on published processes for Co, Cu, Ni, Pt, W and four nitrides, with no silicide or aluminide among them. They were listed beforehand, but the model was then changed after runs on closely related cycles, and a few weren't calculated. In rev-vdW-DF2 it grew the metal in 13 of 15 that did (7 if every adsorbate crowds every other, and 4 in RPBE), though two of those were only a Cu precursor's own decomposition. The count stayed at 13 until more of nitrogen's steps were added, which made it 14, but that came after these results had been seen, so the gain is no test. It grew the metal in just 2 of 12 more that had been set aside as poorer tests. It grew a conducting nitride in 2 of 10 that did, and only from 450 °C. Of 28 that gave an oxide, another nitride or nothing, it wrongly grew the conductor in 11 (4 with that crowding), and nothing in 14. With O₂ or O₃ as the only co-reactant, all 12 processes of Co, Cu, Ni and W really gave oxides, but it gave the metal in 7. It was off by a mean 122 K (23% of the absolute temperature; +89 K with its sign) in 11 lowest reported temperatures of growth, most of all on the nitrides, against 79 K for guessing their median. In 11 temperatures of decomposition, many only bounds and none on Cu or Ni, it was off by 264 K (51%; +264 K), or 135 K (26%; +84 K) with graphite, against 66 K. Those figures count as 650 °C the 2 that didn't grow below that, and the 7 that didn't decompose (1 with graphite)."], "members": [{"member": "NiAl(100)", "note": "None up to 923 K in RPBE. Perhaps lower in rev-vdW-DF2 and r²SCAN+rVV10. Any metal from the precursor by itself grows at this compound face's rates, though it would soon cover the face, so such growth may be false. As the precursor lands, a ligand already lets go of much of its hold on the metal, so its binding includes that, and its first barriers aren't those of the whole molecule. Whether a search finds such a form is partly chance, and can make similar precursors' binding differ by over 2 eV. The precursor's carbon has no sink in the model's main runs, so any that stays shuts the face, and limits the growth by assumption. A lack of deposition by the precursor alone, or a window's upper end, is therefore no sign that it's stable. In the other limit, if its carbon can also become graphite with no barrier, which may be too easy, the precursor alone first goes on depositing at 350 °C in rev-vdW-DF2. Only bare C atoms and chains become graphite, so any other fragments can jam the face, and delay that by over 100 K. Each functional takes free Ni(tmeda)Cl2 at its own lowest spin, with 0 unpaired electrons in rev-vdW-DF2, but 2 in r²SCAN+rVV10 and 2 in RPBE. On the face they all began from rev-vdW-DF2's spin, so one that favours another may bind it too weakly, by up to several tenths of an eV. Near or below the simulated amounts of C*, DFT's layers rebuild the face or react, so their saturation is unsure, and a real face may go on reacting.", "rev-vdW-DF2": 323.0, "r²SCAN+rVV10": 323.0, "optB88-vdW": 348.0}, {"member": "NiAl(110)", "note": "With shared crowding, 598 K. The precursor's carbon has no sink in the model's main runs, so any that stays shuts the face, and limits the growth by assumption. A lack of deposition by the precursor alone, or a window's upper end, is therefore no sign that it's stable. In the other limit, if its carbon can also become graphite with no barrier, which may be too easy, the precursor alone first goes on depositing at 425 °C in rev-vdW-DF2. Only bare C atoms and chains become graphite, so any other fragments can jam the face, and delay that by over 100 K. Each functional takes free Ni(tmeda)Cl2 at its own lowest spin, with 0 unpaired electrons in rev-vdW-DF2, but 2 in r²SCAN+rVV10 and 2 in RPBE. On the face they all began from rev-vdW-DF2's spin, so one that favours another may bind it too weakly, by up to several tenths of an eV.", "rev-vdW-DF2": 448.0, "r²SCAN+rVV10": 348.0, "optB88-vdW": 648.0, "RPBE": 898.0}, {"member": "Ni₂Al₃(10-11)", "note": "None up to 923 K in rev-vdW-DF2, r²SCAN+rVV10, optB88-vdW and RPBE. As the precursor lands, a ligand already lets go of much of its hold on the metal, so its binding includes that, and its first barriers aren't those of the whole molecule. Whether a search finds such a form is partly chance, and can make similar precursors' binding differ by over 2 eV. The precursor's carbon has no sink in the model's main runs, so any that stays shuts the face, and limits the growth by assumption. A lack of deposition by the precursor alone, or a window's upper end, is therefore no sign that it's stable. In the other limit, if its carbon can also become graphite with no barrier, which may be too easy, the precursor alone still stops up to 650 °C in rev-vdW-DF2. Other residues, or fragments that don't reach bare C, can still shut the face, so that is no sign of stability either. Each functional takes free Ni(tmeda)Cl2 at its own lowest spin, with 0 unpaired electrons in rev-vdW-DF2, but 2 in r²SCAN+rVV10 and 2 in RPBE. On the face they all began from rev-vdW-DF2's spin, so one that favours another may bind it too weakly, by up to several tenths of an eV."}], "agreement": {"margin": 25.0, "all methods but RPBE": {"on_each_member's_sign": {"agree": 2, "disagree": 0}, "on_each_pair's_order": {"agree": 0, "disagree": 0, "too_close_to_tell": 1}}, "all methods": {"on_each_member's_sign": {"agree": 2, "disagree": 0}, "on_each_pair's_order": {"agree": 0, "disagree": 0, "too_close_to_tell": 1}}, "r²SCAN+rVV10 against rev-vdW-DF2": {"on_each_member's_sign": {"agree": 2, "disagree": 0}, "on_each_pair's_order": {"agree": 0, "disagree": 0, "too_close_to_tell": 1}, "mean_difference": -50.0, "mean_absolute_difference_as_percent_of_the_mean_size": 13.0, "mean_absolute_difference_in_changes_between_members_as_percent_of_their_mean_size": 80.0}, "optB88-vdW against rev-vdW-DF2": {"on_each_member's_sign": {"agree": 2, "disagree": 0}, "on_each_pair's_order": {"agree": 1, "disagree": 0}, "mean_difference": 112.0, "mean_absolute_difference_as_percent_of_the_mean_size": 29.2, "mean_absolute_difference_in_changes_between_members_as_percent_of_their_mean_size": 140.0}}}, {"quantity": "the lowest temperature at which the precursor by itself goes on depositing if its carbon can also become graphite with no barrier, in K", "methods_and_checks": ["Our own mean-field simulations of thermal ALD on one face of the film, every 25 °C from 50 to 650 °C, with rate constants from plane-wave DFT: rev-vdW-DF2's structures and vibrations, and each functional's single points. Doses are 10 Pa of the precursor for 2 s and 100 Pa of each co-reactant for 10 s. optB88-vdW is close kin to rev-vdW-DF2, and RPBE has no dispersion, which can give a molecule a false barrier to landing. The model has only the film's own surface and buries free carbon only where a quantity says so, so it can miss the decomposition that ends a real window. It assumes that by-products never return, so that an uphill cycle can run, that a dose of Si or B limits itself, and that just one layer of a compound film can react in a cycle, and mixes freely. It also assumes that H and a co-reactant's own species don't crowd the precursor's, though in DFT's layers they do. Many windows rest on that, so a note gives rev-vdW-DF2's value with shared crowding where it differs. Each cycle has its own list of steps, whose choice can change a carbon-bearing precursor's growth hundreds of times, and decide whether there is any. A full layer can jam, since a step's products need their whole size in it, which can give a false lack of growth. Growth can be very sensitive to those sizes: making one residue 7% smaller cut one cycle's a hundredfold, and giving fragments that differ only in H their own sizes, in place of one, moved some onsets by over 200 K, in several functionals alike. Growth counts as the film's where it's near its composition, the precursor doesn't go on depositing with its residues, and no one foreign solid stays favoured, with over one atom a nm² of its foreign elements on the face, through all the doses (in unlimited growth, the precursor's) of the last cycle, or of most of the last ones where they swing. One usually is after some dose, so a real film may be impure. Growth doesn't count as self-limited where a longer dose of the precursor, or of a co-reactant with Al or Zn, was found to raise the deposit steeply, to several layers. All four functionals put every checked deposition from a halide, a carbonyl or RuO4 too far uphill, by about half of its enthalpy's mean size, so a lack of growth, or etching, may be false even where they agree. This model missed our pass mark against published processes (70% of each outcome right, and temperatures within 50 K, better than guessing their median and 75% in order). So did an earlier version, whose cases guided its changes. It ran at its own doses, on flat faces, and is fitted to no case, but wasn't built blind to any. Growth counted, self-limited or not, at any temperature that the paper tried, unless one foreign solid stayed favoured. The figures are rev-vdW-DF2's. Its new cases are too few for a pass. Of 6 processes that grew the metal, it grew it in 3, but all of those are just old cases with one more dose. In 6 that grew an oxide or a nitride, it grew no metal, but nothing else either. For 7 precursors, its temperatures of decomposition were a mean 219 K from the published ones (42% of the absolute temperature; +162 K with its sign), or 120 K (23%; +40 K) if their carbon can become graphite, against 85 K for guessing their median. Many of the published ones are only upper bounds, and one is disputed. On the old cases, which are no test of the changes, it grew the metal in 19 of the 24 that did (RPBE in 4, and rev-vdW-DF2 in 2 if every adsorbate crowds every other), and wrongly in 3 of the 11 that didn't. It was off by 78 K (16%; +58 K) in 18 lowest reported temperatures of growth, against 47 K for guessing, and by 267 K (50%; +255 K) in 8 of decomposition, or 126 K (24%; +37 K) with graphite, against 86 K. Temperatures outside 50 to 650 °C count as those ends, and without graphite 9 of the 15 precursors didn't decompose below 650 °C. Most of the processes that grew the metal burn the ligands of Ru, Rh or Ir, and none confirms the model's growth from a chloride, or of a silicide or an aluminide. The model also missed our pass mark on published processes for Co, Cu, Ni, Pt, W and four nitrides, with no silicide or aluminide among them. They were listed beforehand, but the model was then changed after runs on closely related cycles, and a few weren't calculated. In rev-vdW-DF2 it grew the metal in 13 of 15 that did (7 if every adsorbate crowds every other, and 4 in RPBE), though two of those were only a Cu precursor's own decomposition. The count stayed at 13 until more of nitrogen's steps were added, which made it 14, but that came after these results had been seen, so the gain is no test. It grew the metal in just 2 of 12 more that had been set aside as poorer tests. It grew a conducting nitride in 2 of 10 that did, and only from 450 °C. Of 28 that gave an oxide, another nitride or nothing, it wrongly grew the conductor in 11 (4 with that crowding), and nothing in 14. With O₂ or O₃ as the only co-reactant, all 12 processes of Co, Cu, Ni and W really gave oxides, but it gave the metal in 7. It was off by a mean 122 K (23% of the absolute temperature; +89 K with its sign) in 11 lowest reported temperatures of growth, most of all on the nitrides, against 79 K for guessing their median. In 11 temperatures of decomposition, many only bounds and none on Cu or Ni, it was off by 264 K (51%; +264 K), or 135 K (26%; +84 K) with graphite, against 66 K. Those figures count as 650 °C the 2 that didn't grow below that, and the 7 that didn't decompose (1 with graphite)."], "members": [{"member": "NiAl(100)", "note": "With shared crowding, 648 K. Any metal from the precursor by itself grows at this compound face's rates, though it would soon cover the face, so such growth may be false. As the precursor lands, a ligand already lets go of much of its hold on the metal, so its binding includes that, and its first barriers aren't those of the whole molecule. Whether a search finds such a form is partly chance, and can make similar precursors' binding differ by over 2 eV. The precursor's carbon has no sink in the model's main runs, so any that stays shuts the face, and limits the growth by assumption. A lack of deposition by the precursor alone, or a window's upper end, is therefore no sign that it's stable. In the other limit, if its carbon can also become graphite with no barrier, which may be too easy, the precursor alone first goes on depositing at 350 °C in rev-vdW-DF2. Only bare C atoms and chains become graphite, so any other fragments can jam the face, and delay that by over 100 K. Each functional takes free Ni(tmeda)Cl2 at its own lowest spin, with 0 unpaired electrons in rev-vdW-DF2, but 2 in r²SCAN+rVV10 and 2 in RPBE. On the face they all began from rev-vdW-DF2's spin, so one that favours another may bind it too weakly, by up to several tenths of an eV. Near or below the simulated amounts of C*, DFT's layers rebuild the face or react, so their saturation is unsure, and a real face may go on reacting.", "rev-vdW-DF2": 623.0, "r²SCAN+rVV10": 648.0, "optB88-vdW": 623.0, "RPBE": 848.0}, {"member": "NiAl(110)", "note": "With shared crowding, 723 K. The precursor's carbon has no sink in the model's main runs, so any that stays shuts the face, and limits the growth by assumption. A lack of deposition by the precursor alone, or a window's upper end, is therefore no sign that it's stable. In the other limit, if its carbon can also become graphite with no barrier, which may be too easy, the precursor alone first goes on depositing at 425 °C in rev-vdW-DF2. Only bare C atoms and chains become graphite, so any other fragments can jam the face, and delay that by over 100 K. Each functional takes free Ni(tmeda)Cl2 at its own lowest spin, with 0 unpaired electrons in rev-vdW-DF2, but 2 in r²SCAN+rVV10 and 2 in RPBE. On the face they all began from rev-vdW-DF2's spin, so one that favours another may bind it too weakly, by up to several tenths of an eV.", "rev-vdW-DF2": 698.0, "r²SCAN+rVV10": 773.0, "optB88-vdW": 698.0, "RPBE": 873.0}, {"member": "Ni₂Al₃(10-11)", "note": "No temperature can be given in rev-vdW-DF2, r²SCAN+rVV10, optB88-vdW and RPBE. As the precursor lands, a ligand already lets go of much of its hold on the metal, so its binding includes that, and its first barriers aren't those of the whole molecule. Whether a search finds such a form is partly chance, and can make similar precursors' binding differ by over 2 eV. The precursor's carbon has no sink in the model's main runs, so any that stays shuts the face, and limits the growth by assumption. A lack of deposition by the precursor alone, or a window's upper end, is therefore no sign that it's stable. In the other limit, if its carbon can also become graphite with no barrier, which may be too easy, the precursor alone still stops up to 650 °C in rev-vdW-DF2. Other residues, or fragments that don't reach bare C, can still shut the face, so that is no sign of stability either. Each functional takes free Ni(tmeda)Cl2 at its own lowest spin, with 0 unpaired electrons in rev-vdW-DF2, but 2 in r²SCAN+rVV10 and 2 in RPBE. On the face they all began from rev-vdW-DF2's spin, so one that favours another may bind it too weakly, by up to several tenths of an eV."}], "agreement": {"margin": 25.0, "all methods but RPBE": {"on_each_member's_sign": {"agree": 2, "disagree": 0}, "on_each_pair's_order": {"agree": 1, "disagree": 0}}, "all methods": {"on_each_member's_sign": {"agree": 2, "disagree": 0}, "on_each_pair's_order": {"agree": 0, "disagree": 0, "too_close_to_tell": 1}}, "r²SCAN+rVV10 against rev-vdW-DF2": {"on_each_member's_sign": {"agree": 2, "disagree": 0}, "on_each_pair's_order": {"agree": 1, "disagree": 0}, "mean_difference": 50.0, "mean_absolute_difference_as_percent_of_the_mean_size": 7.6, "mean_absolute_difference_in_changes_between_members_as_percent_of_their_mean_size": 66.7}, "optB88-vdW against rev-vdW-DF2": {"on_each_member's_sign": {"agree": 2, "disagree": 0}, "on_each_pair's_order": {"agree": 1, "disagree": 0}, "mean_difference": 0.0, "mean_absolute_difference_as_percent_of_the_mean_size": 0.0, "mean_absolute_difference_in_changes_between_members_as_percent_of_their_mean_size": 0.0}, "RPBE against rev-vdW-DF2": {"on_each_member's_sign": {"agree": 2, "disagree": 0}, "on_each_pair's_order": {"agree": 0, "disagree": 0, "too_close_to_tell": 1}, "mean_difference": 200.0, "mean_absolute_difference_as_percent_of_the_mean_size": 30.3, "mean_absolute_difference_in_changes_between_members_as_percent_of_their_mean_size": 66.7}}}, {"quantity": "the width of the film's window of self-limited growth up to 400 °C, in K (25 for each temperature in it)", "methods_and_checks": ["Our own mean-field simulations of thermal ALD on one face of the film, every 25 °C from 50 to 650 °C, with rate constants from plane-wave DFT: rev-vdW-DF2's structures and vibrations, and each functional's single points. Doses are 10 Pa of the precursor for 2 s and 100 Pa of each co-reactant for 10 s. optB88-vdW is close kin to rev-vdW-DF2, and RPBE has no dispersion, which can give a molecule a false barrier to landing. The model has only the film's own surface and buries free carbon only where a quantity says so, so it can miss the decomposition that ends a real window. It assumes that by-products never return, so that an uphill cycle can run, that a dose of Si or B limits itself, and that just one layer of a compound film can react in a cycle, and mixes freely. It also assumes that H and a co-reactant's own species don't crowd the precursor's, though in DFT's layers they do. Many windows rest on that, so a note gives rev-vdW-DF2's value with shared crowding where it differs. Each cycle has its own list of steps, whose choice can change a carbon-bearing precursor's growth hundreds of times, and decide whether there is any. A full layer can jam, since a step's products need their whole size in it, which can give a false lack of growth. Growth can be very sensitive to those sizes: making one residue 7% smaller cut one cycle's a hundredfold, and giving fragments that differ only in H their own sizes, in place of one, moved some onsets by over 200 K, in several functionals alike. Growth counts as the film's where it's near its composition, the precursor doesn't go on depositing with its residues, and no one foreign solid stays favoured, with over one atom a nm² of its foreign elements on the face, through all the doses (in unlimited growth, the precursor's) of the last cycle, or of most of the last ones where they swing. One usually is after some dose, so a real film may be impure. Growth doesn't count as self-limited where a longer dose of the precursor, or of a co-reactant with Al or Zn, was found to raise the deposit steeply, to several layers. All four functionals put every checked deposition from a halide, a carbonyl or RuO4 too far uphill, by about half of its enthalpy's mean size, so a lack of growth, or etching, may be false even where they agree. This model missed our pass mark against published processes (70% of each outcome right, and temperatures within 50 K, better than guessing their median and 75% in order). So did an earlier version, whose cases guided its changes. It ran at its own doses, on flat faces, and is fitted to no case, but wasn't built blind to any. Growth counted, self-limited or not, at any temperature that the paper tried, unless one foreign solid stayed favoured. The figures are rev-vdW-DF2's. Its new cases are too few for a pass. Of 6 processes that grew the metal, it grew it in 3, but all of those are just old cases with one more dose. In 6 that grew an oxide or a nitride, it grew no metal, but nothing else either. For 7 precursors, its temperatures of decomposition were a mean 219 K from the published ones (42% of the absolute temperature; +162 K with its sign), or 120 K (23%; +40 K) if their carbon can become graphite, against 85 K for guessing their median. Many of the published ones are only upper bounds, and one is disputed. On the old cases, which are no test of the changes, it grew the metal in 19 of the 24 that did (RPBE in 4, and rev-vdW-DF2 in 2 if every adsorbate crowds every other), and wrongly in 3 of the 11 that didn't. It was off by 78 K (16%; +58 K) in 18 lowest reported temperatures of growth, against 47 K for guessing, and by 267 K (50%; +255 K) in 8 of decomposition, or 126 K (24%; +37 K) with graphite, against 86 K. Temperatures outside 50 to 650 °C count as those ends, and without graphite 9 of the 15 precursors didn't decompose below 650 °C. Most of the processes that grew the metal burn the ligands of Ru, Rh or Ir, and none confirms the model's growth from a chloride, or of a silicide or an aluminide. The model also missed our pass mark on published processes for Co, Cu, Ni, Pt, W and four nitrides, with no silicide or aluminide among them. They were listed beforehand, but the model was then changed after runs on closely related cycles, and a few weren't calculated. In rev-vdW-DF2 it grew the metal in 13 of 15 that did (7 if every adsorbate crowds every other, and 4 in RPBE), though two of those were only a Cu precursor's own decomposition. The count stayed at 13 until more of nitrogen's steps were added, which made it 14, but that came after these results had been seen, so the gain is no test. It grew the metal in just 2 of 12 more that had been set aside as poorer tests. It grew a conducting nitride in 2 of 10 that did, and only from 450 °C. Of 28 that gave an oxide, another nitride or nothing, it wrongly grew the conductor in 11 (4 with that crowding), and nothing in 14. With O₂ or O₃ as the only co-reactant, all 12 processes of Co, Cu, Ni and W really gave oxides, but it gave the metal in 7. It was off by a mean 122 K (23% of the absolute temperature; +89 K with its sign) in 11 lowest reported temperatures of growth, most of all on the nitrides, against 79 K for guessing their median. In 11 temperatures of decomposition, many only bounds and none on Cu or Ni, it was off by 264 K (51%; +264 K), or 135 K (26%; +84 K) with graphite, against 66 K. Those figures count as 650 °C the 2 that didn't grow below that, and the 7 that didn't decompose (1 with graphite)."], "members": [{"member": "NiAl(100)", "note": "Any metal from the precursor by itself grows at this compound face's rates, though it would soon cover the face, so such growth may be false. As the precursor lands, a ligand already lets go of much of its hold on the metal, so its binding includes that, and its first barriers aren't those of the whole molecule. Whether a search finds such a form is partly chance, and can make similar precursors' binding differ by over 2 eV. The precursor's carbon has no sink in the model's main runs, so any that stays shuts the face, and limits the growth by assumption. A lack of deposition by the precursor alone, or a window's upper end, is therefore no sign that it's stable. In the other limit, if its carbon can also become graphite with no barrier, which may be too easy, the precursor alone first goes on depositing at 350 °C in rev-vdW-DF2. Only bare C atoms and chains become graphite, so any other fragments can jam the face, and delay that by over 100 K. Each functional takes free Ni(tmeda)Cl2 at its own lowest spin, with 0 unpaired electrons in rev-vdW-DF2, but 2 in r²SCAN+rVV10 and 2 in RPBE. On the face they all began from rev-vdW-DF2's spin, so one that favours another may bind it too weakly, by up to several tenths of an eV. Near or below the simulated amounts of C*, DFT's layers rebuild the face or react, so their saturation is unsure, and a real face may go on reacting.", "rev-vdW-DF2": 0.0, "r²SCAN+rVV10": 0.0, "optB88-vdW": 0.0, "RPBE": 0.0}, {"member": "NiAl(110)", "note": "The precursor's carbon has no sink in the model's main runs, so any that stays shuts the face, and limits the growth by assumption. A lack of deposition by the precursor alone, or a window's upper end, is therefore no sign that it's stable. In the other limit, if its carbon can also become graphite with no barrier, which may be too easy, the precursor alone first goes on depositing at 425 °C in rev-vdW-DF2. Only bare C atoms and chains become graphite, so any other fragments can jam the face, and delay that by over 100 K. Each functional takes free Ni(tmeda)Cl2 at its own lowest spin, with 0 unpaired electrons in rev-vdW-DF2, but 2 in r²SCAN+rVV10 and 2 in RPBE. On the face they all began from rev-vdW-DF2's spin, so one that favours another may bind it too weakly, by up to several tenths of an eV. In rev-vdW-DF2 at 375 to 400 °C a dose converts or removes nearly all of the main solid in the one layer within reach, so with a deeper reach it might go on.", "rev-vdW-DF2": 0.0, "r²SCAN+rVV10": 0.0, "optB88-vdW": 0.0, "RPBE": 0.0}, {"member": "Ni₂Al₃(10-11)", "note": "As the precursor lands, a ligand already lets go of much of its hold on the metal, so its binding includes that, and its first barriers aren't those of the whole molecule. Whether a search finds such a form is partly chance, and can make similar precursors' binding differ by over 2 eV. The precursor's carbon has no sink in the model's main runs, so any that stays shuts the face, and limits the growth by assumption. A lack of deposition by the precursor alone, or a window's upper end, is therefore no sign that it's stable. In the other limit, if its carbon can also become graphite with no barrier, which may be too easy, the precursor alone still stops up to 650 °C in rev-vdW-DF2. Other residues, or fragments that don't reach bare C, can still shut the face, so that is no sign of stability either. Each functional takes free Ni(tmeda)Cl2 at its own lowest spin, with 0 unpaired electrons in rev-vdW-DF2, but 2 in r²SCAN+rVV10 and 2 in RPBE. On the face they all began from rev-vdW-DF2's spin, so one that favours another may bind it too weakly, by up to several tenths of an eV.", "rev-vdW-DF2": 0.0, "r²SCAN+rVV10": 0.0, "optB88-vdW": 0.0, "RPBE": 0.0}], "agreement": {"margin": 25.0, "all methods but RPBE": {"on_each_member's_sign": {"agree": 0, "disagree": 0, "too_close_to_tell": 3}, "on_each_pair's_order": {"agree": 0, "disagree": 0, "too_close_to_tell": 3}}, "all methods": {"on_each_member's_sign": {"agree": 0, "disagree": 0, "too_close_to_tell": 3}, "on_each_pair's_order": {"agree": 0, "disagree": 0, "too_close_to_tell": 3}}, "r²SCAN+rVV10 against rev-vdW-DF2": {"on_each_member's_sign": {"agree": 0, "disagree": 0, "too_close_to_tell": 3}, "on_each_pair's_order": {"agree": 0, "disagree": 0, "too_close_to_tell": 3}, "mean_difference": 0.0, "mean_absolute_difference_as_percent_of_the_mean_size": null, "mean_absolute_difference_in_changes_between_members_as_percent_of_their_mean_size": null}, "optB88-vdW against rev-vdW-DF2": {"on_each_member's_sign": {"agree": 0, "disagree": 0, "too_close_to_tell": 3}, "on_each_pair's_order": {"agree": 0, "disagree": 0, "too_close_to_tell": 3}, "mean_difference": 0.0, "mean_absolute_difference_as_percent_of_the_mean_size": null, "mean_absolute_difference_in_changes_between_members_as_percent_of_their_mean_size": null}, "RPBE against rev-vdW-DF2": {"on_each_member's_sign": {"agree": 0, "disagree": 0, "too_close_to_tell": 3}, "on_each_pair's_order": {"agree": 0, "disagree": 0, "too_close_to_tell": 3}, "mean_difference": 0.0, "mean_absolute_difference_as_percent_of_the_mean_size": null, "mean_absolute_difference_in_changes_between_members_as_percent_of_their_mean_size": null}}}]}